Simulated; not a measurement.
{"title": "Ordered monolayers of R–SiMe₂(NMe₂) (R = octyl) on hydroxylated wurtzite ZnO(0001), with 5.6 bridging OH per nm²", "method": "Plane-wave PAW DFT in VASP 6.6.1, at 0 K with no vibrations. rev-vdW-DF2 relaxed the structures, and r²SCAN+rVV10, optB88-vdW and BEEF-vdW are single points on those. The three vdW-DFs use VASP's recommended PAW datasets at 500 eV, and r²SCAN+rVV10 harder ones at 600 eV. The single points have real-space projectors, a dipole correction and on a metal a finer mesh of k-points than the relaxations. Smearing is Gaussian, of 0.15 eV on a metal and otherwise 0.03, and energies are extrapolated to none. At each density, rigid molecules with extended chains were packed from random starts, the learned potential PET-MAD-S with D3 relaxed and varied the best of those, and DFT relaxed the lowest few. The free molecule is the lowest of up to four conformers, with its chain extended.", "known_errors": "This kind of calculation missed our marks against measured monolayers, each of which was compared at its measured density, or else at the one with the lowest energy per molecule. For 33 layers the change of work function was off by 0.5 to 0.6 eV (69 to 87%, by the functional), mostly too negative, which is about as poor as guessing one value. Only 8 of those were measured from a clean face, and there rev-vdW-DF2 was off by 0.4 eV (56%). The tilts of 22 were off by 23° (109%), mostly too large. The thicknesses of 13 were off by 18%, and the densities of 18 by 19%, both mostly too small. The energies are unchecked. A second, harder search of 55 random layers found a packing over 0.1 eV lower for 3 of them, by up to 0.3 eV (16%). It moved their changes of work function, which depend strongly on the packing, by about 0.14 eV (12%) on average, and by up to 1.6 eV. Finer k-points moved 16 layers' energies by at most 0.02 eV (0.3% on average). The layer is a perfect crystal with at most three molecules in its cell, on a flat face. So small a cell can space the heads unevenly, which overstates a layer's crowding. A real layer has disordered chains, domains and pinholes, and may rebuild the face, as thiolates do on Cu, Ag and Au by binding adatoms. The search started from the stated form of the head, with acidic protons free to move, so another form may be lower. No barrier to forming the layer, or to its falling apart, was calculated. The energies leave out the entropy that a gas loses on binding, and any solvent, so they don't by themselves say which density forms. ", "face": {"name": "hydroxylated wurtzite ZnO(0001), with 5.6 bridging OH per nm²", "made": "The slab was cut from the bulk crystal, with 4 bilayers, of which the lowest 2 are held. It has one OH for every two top Zn, at places that were sought with the learned potential PET-MAD and ranked in r²SCAN+rVV10. Its back has H on half of the O, which fills its bands. It keeps the lattice constants of r²SCAN+rVV10, and was relaxed again in each layer's own cell.", "caveat": "The slab is undoped, so the field of the crystal's spontaneous polarisation isn't screened by carriers."}, "molecule": {"formula": "C₁₂H₂₉NSi", "smiles": "CN(C)[Si](C)(C)CCCCCCCC", "R": "octyl"}, "equation": "O–H* + R–SiMe₂(NMe₂) → O–SiMe₂R* + HNMe₂", "notation": "* marks what is on the face, and a negative energy is downhill from the clean face and the gas. A tilt is from the face's normal, and the thickness runs from the clean face's highest atom to each molecule's highest, both other than H, and is averaged over the cell's molecules. The change of work function is that of the vacuum level over the face, against that under the slab. It leaves out band bending.", "layers": [{"molecules_per_nm²": 2.77, "area_per_molecule_Å²": 36.0, "molecules_in_the_cell": 1, "k_points": "3×3", "energy_of_the_equation_per_molecule_eV": {"rev-vdW-DF2": -1.29, "r²SCAN+rVV10": -1.42, "optB88-vdW": -1.68, "BEEF-vdW": -1.07}, "energy_per_area_in_rev-vdW-DF2_eV_per_nm²": -3.6, "change_of_work_function_eV": {"rev-vdW-DF2": 0.76, "r²SCAN+rVV10": 0.82, "optB88-vdW": 0.76, "BEEF-vdW": 0.79}, "tilt_of_each_tail_degrees": [59], "thickness_Å": 7.5, "gauche_bonds_within_the_cell's_tails": 0, "each_molecule's_bonds_to_the_face_Å": ["Si–O 1.65"], "packings_relaxed_with_the_potential": 77, "DFT's_other_packings_above_it_eV_per_molecule": [0.03, 0.03]}, {"molecules_per_nm²": 2.22, "area_per_molecule_Å²": 45.1, "molecules_in_the_cell": 2, "k_points": "1×3", "energy_of_the_equation_per_molecule_eV": {"rev-vdW-DF2": -1.29, "r²SCAN+rVV10": -1.43, "optB88-vdW": -1.64, "BEEF-vdW": -1.14}, "energy_per_area_in_rev-vdW-DF2_eV_per_nm²": -2.9, "change_of_work_function_eV": {"rev-vdW-DF2": 0.66, "r²SCAN+rVV10": 0.71, "optB88-vdW": 0.66, "BEEF-vdW": 0.68}, "tilt_of_each_tail_degrees": [55, 61], "thickness_Å": 7.4, "gauche_bonds_within_the_cell's_tails": 0, "each_molecule's_bonds_to_the_face_Å": ["Si–O 1.65", "Si–O 1.65"], "packings_relaxed_with_the_potential": 78, "DFT's_other_packings_above_it_eV_per_molecule": [0.0, 0.06]}], "between_the_densities": {"molecules_per_nm²_with_the_lowest_energy_per_molecule": {"rev-vdW-DF2": 2.22, "r²SCAN+rVV10": 2.22, "optB88-vdW": 2.77, "BEEF-vdW": 2.22}, "one_density_is_within_0.05_eV_of_the_lowest_in_every_method": true, "energy_of_each_added_molecule_eV": {"from 2.22 to 2.77 per nm²": {"rev-vdW-DF2": -1.3, "r²SCAN+rVV10": -1.4, "optB88-vdW": -1.8, "BEEF-vdW": -0.8}}, "note": "An added molecule's energy is a small difference between two layers, which magnifies their errors several times."}, "structure_of_one_layer": {"molecules_per_nm²": 2.77, "cell_Å": [[5.587, 0.0, 0.0], [0.0, 6.451, 0.0], [0.0, 0.0, 48.0]], "atoms_Å": ["O 0.86 1.58 1.96 held", "H 0.86 1.58 1.00 held", "O 3.67 3.20 2.00 held", "Zn 1.90 3.19 2.63 held", "Zn 4.48 1.58 2.59 held", "O 1.75 3.18 4.56 held", "O 4.61 1.59 4.59 held", "Zn 0.86 1.56 5.27 held", "Zn 3.64 3.20 5.17 held", "O 0.89 1.59 7.25", "O 3.58 3.19 7.16", "Zn 1.78 3.19 8.04", "Zn 4.57 1.59 7.74", "O 1.76 3.21 10.12", "O 4.56 1.59 9.69", "Zn 0.68 1.58 10.71", "Zn 3.71 3.18 10.46", "O 5.02 3.10 12.04", "O 0.86 4.80 1.96 held", "H 0.86 4.80 1.00 held", "O 3.67 6.42 2.00 held", "Zn 1.90 6.42 2.63 held", "Zn 4.48 4.81 2.59 held", "O 1.75 6.40 4.56 held", "O 4.61 4.81 4.59 held", "Zn 0.86 4.79 5.27 held", "Zn 3.64 6.43 5.17 held", "O 0.89 4.80 7.26", "O 3.61 6.42 7.15", "Zn 1.79 6.42 7.99", "Zn 4.56 4.80 7.76", "O 1.84 6.45 10.00", "O 4.56 4.78 9.71", "Zn 0.73 4.86 10.65", "Zn 3.74 6.42 10.39", "O 5.40 6.40 11.78", "H 5.30 6.41 12.75", "Si 4.20 3.17 13.47", "C 3.30 1.56 13.87", "C 2.83 4.47 13.32", "C 5.30 3.54 14.98", "C 5.49 5.01 15.34", "C 6.42 5.26 16.53", "C 6.59 6.74 16.85", "C 7.72 7.03 17.84", "C 7.94 8.51 18.11", "C 9.09 8.79 19.09", "C 9.30 10.28 19.34", "H 2.68 1.20 13.03", "H 3.97 0.74 14.18", "H 2.62 1.75 14.72", "H 3.16 5.33 12.73", "H 1.94 4.02 12.84", "H 2.51 4.85 14.30", "H 6.29 3.07 14.81", "H 4.86 3.00 15.84", "H 5.89 5.57 14.47", "H 4.50 5.47 15.57", "H 7.42 4.82 16.30", "H 6.05 4.71 17.42", "H 6.79 7.29 15.91", "H 5.64 7.15 17.24", "H 7.52 6.50 18.80", "H 8.66 6.59 17.45", "H 8.14 9.03 17.16", "H 7.01 8.96 18.51", "H 8.89 8.27 20.04", "H 10.02 8.35 18.68", "H 10.16 10.46 20.02", "H 9.50 10.82 18.40", "H 8.41 10.74 19.80"]}, "run_times": ["rev-vdW-DF2 relaxation of a molecule in VASP, with the learned potential PET-MAD-S choosing the steps, 4 runs (43 atoms): 405 to 724 s each on 32 vCPUs (AMD EPYC).", "single points of a molecule in VASP, in rev-vdW-DF2, optB88-vdW, BEEF-vdW (43 atoms): 552 s on 32 vCPUs (AMD EPYC).", "single points of a molecule in VASP, in r²SCAN+rVV10 (43 atoms): 571 s on 32 vCPUs (AMD EPYC).", "rev-vdW-DF2 relaxation of a molecule in VASP, with the learned potential PET-MAD-S choosing the steps (10 atoms): 458 s on 8 vCPUs (AMD EPYC).", "single points of a molecule in VASP, in rev-vdW-DF2, optB88-vdW, BEEF-vdW (10 atoms): 708 s on 8 vCPUs (AMD EPYC).", "single points of a molecule in VASP, in r²SCAN+rVV10 (10 atoms): 599 s on 8 vCPUs (AMD EPYC).", "search over packings with the learned potential PET-MAD-S and D3 (71 atoms): 372 s on 16 vCPUs (Intel Xeon).", "rev-vdW-DF2 relaxation in VASP, with the learned potential PET-MAD-S choosing the steps, 10 runs (71 to 161 atoms): 329 to 1,595 s each on 32 vCPUs (AMD EPYC, Intel Xeon).", "rev-vdW-DF2 relaxation in VASP, with the learned potential PET-MAD-S choosing the steps, 3 runs (38 atoms): 414 to 505 s each on 16 vCPUs (AMD EPYC).", "single points in VASP, in rev-vdW-DF2, optB88-vdW, BEEF-vdW, 3 runs (71 to 161 atoms): 459 to 3,201 s each on 32 vCPUs (AMD EPYC).", "single points in VASP, in r²SCAN+rVV10, 4 runs (38 to 161 atoms): 656 to 5,518 s each on 32 vCPUs (AMD EPYC).", "single points in VASP, in rev-vdW-DF2, with spin, 2 runs (71 to 161 atoms): 420 to 1,983 s each on 32 vCPUs (AMD EPYC).", "single points in VASP, in rev-vdW-DF2, optB88-vdW, BEEF-vdW (38 atoms): 648 s on 16 vCPUs (AMD EPYC).", "search over packings with the learned potential PET-MAD-S and D3 (161 atoms): 1,010 s on 32 vCPUs (AMD EPYC)."]}